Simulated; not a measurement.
{"series": "Selective deposition: each precursor on a layer of nPrCOOH [butanoic acid] on bare Ru(0001)", "what_changes": "the precursor", "about": "These values are gathered from the members' own records, and the series may have further members that aren't given here. A pair of members is compared in the methods that have both. The methods disagree on it if two put it in opposite orders, each by more than any stated margin, and it's otherwise too close to tell if one is within that margin. Signs are counted likewise. A percentage is null where the mean size is within the margin. Agreement between methods doesn't show that they're right.", "quantities": [{"quantity": "the whole precursor's adsorption energy on the full layer, in eV", "methods_and_checks": ["Plane-wave PAW DFT on slabs in the DFT code. Learned potentials proposed the structures, r²SCAN+rVV10 converged them, and any other method is a single point on those. Energies have no zero-point terms. Each member has the fastest of its searched reactions, by transition-state theory at 250 °C and 10 Pa, so the sort can change along the series. A product can fall back until its by-product leaves, or until a further step uses it up, which is assumed to take a second. An H atom that splits off an arriving molecule on a metal is assumed not to return. The layer is one packing in a small periodic cell, on an ideal slab, and a missing molecule repeats in every cell. A real layer has a range of gaps, and boundaries and dirt, and can spread aside to make room. A co-reactant can also change it, as by hydrolysing a silane's remaining ligands. So these numbers don't say whether a real film grows. No barrier in a layer has been checked against a measurement. Forty cases on layers were searched again, from another seed and with twice the effort. In r²SCAN+rVV10, 76 bound states moved by 0.06 eV on average (5% of the binding), and three were lower by 0.2 to 0.9 eV. 126 reactions' tops moved by 0.15 eV (13% of their mean distance from the gas's level): 12 were lower by 0.2 to 1.3 eV, and 14 higher by 0.2 to 1.0. So the fastest rate at 250 °C moved over a hundredfold on 17 of 75 faces. Both searches share their potentials and their rules for sites, and can miss the same path. These are calculated steps on ideal slabs, and no forecast of whether or where a film grows, even where the methods agree. A rule that we built on such steps called 22 of 50 published cases of selective deposition rightly (44%), where always saying “no selectivity” gets 25."], "members": [{"member": "HfCl₄ [hafnium tetrachloride]", "r²SCAN+rVV10": -0.34, "rev-vdW-DF2": -0.3, "optB88-vdW": -0.46}, {"member": "Ru(EtCp)₂ [bis(ethylcyclopentadienyl)ruthenium]", "r²SCAN+rVV10": -0.54, "rev-vdW-DF2": -0.5, "optB88-vdW": -0.74}, {"member": "RuO₄ [ruthenium tetroxide]", "note": "It binds more strongly beyond a barrier to its entry. It's held by a transfer of charge, with no bond, and so this depends on its coverage.", "r²SCAN+rVV10": -0.84, "rev-vdW-DF2": -0.72, "optB88-vdW": -0.86}]}, {"quantity": "the energy of the fastest reaction's top on the full layer, from the reactants, in eV"}, {"quantity": "the whole precursor's adsorption energy on the layer with one molecule missing, in eV", "methods_and_checks": ["Plane-wave PAW DFT on slabs in the DFT code. Learned potentials proposed the structures, r²SCAN+rVV10 converged them, and any other method is a single point on those. Energies have no zero-point terms. Each member has the fastest of its searched reactions, by transition-state theory at 250 °C and 10 Pa, so the sort can change along the series. A product can fall back until its by-product leaves, or until a further step uses it up, which is assumed to take a second. An H atom that splits off an arriving molecule on a metal is assumed not to return. The layer is one packing in a small periodic cell, on an ideal slab, and a missing molecule repeats in every cell. A real layer has a range of gaps, and boundaries and dirt, and can spread aside to make room. A co-reactant can also change it, as by hydrolysing a silane's remaining ligands. So these numbers don't say whether a real film grows. No barrier in a layer has been checked against a measurement. Forty cases on layers were searched again, from another seed and with twice the effort. In r²SCAN+rVV10, 76 bound states moved by 0.06 eV on average (5% of the binding), and three were lower by 0.2 to 0.9 eV. 126 reactions' tops moved by 0.15 eV (13% of their mean distance from the gas's level): 12 were lower by 0.2 to 1.3 eV, and 14 higher by 0.2 to 1.0. So the fastest rate at 250 °C moved over a hundredfold on 17 of 75 faces. Both searches share their potentials and their rules for sites, and can miss the same path. These are calculated steps on ideal slabs, and no forecast of whether or where a film grows, even where the methods agree. A rule that we built on such steps called 22 of 50 published cases of selective deposition rightly (44%), where always saying “no selectivity” gets 25."], "members": [{"member": "HfCl₄ [hafnium tetrachloride]", "r²SCAN+rVV10": -0.34, "rev-vdW-DF2": -0.3, "optB88-vdW": -0.46}, {"member": "Ru(EtCp)₂ [bis(ethylcyclopentadienyl)ruthenium]", "r²SCAN+rVV10": -0.52, "rev-vdW-DF2": -0.43, "optB88-vdW": -0.69}, {"member": "RuO₄ [ruthenium tetroxide]", "note": "It binds more strongly beyond a barrier to its entry. It's held by a transfer of charge, with no bond, and so this depends on its coverage.", "r²SCAN+rVV10": -1.02, "rev-vdW-DF2": -0.8, "optB88-vdW": -0.98}]}, {"quantity": "the energy of the fastest reaction's top on the layer with one molecule missing, from the reactants, in eV"}]}